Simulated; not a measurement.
{"material": "Fm-3m HfO₂(111) on I4/mmm Pr₂O₂Te(101)", "family": "junctions of semiconductors and insulators", "design": {"substrate": "Pr2O2Te", "film": "HfO2 Fm-3m", "fit": 1}, "method": "One abrupt interface between two stoichiometric slabs in vacuum, at 0 K, with the film strained to the substrate. Indices are on the axes of each space group's standard setting. Each crystal was relaxed beforehand in r²SCAN+rVV10 in VASP. The learned potential PET-MAD ranked its faces and endings, and with D3 chose the arrangement, and but for magnetic metals and some other magnets set the film's thinning and inner displacements and each slab's far face, which DFT holds as they are. r²SCAN+rVV10 in our DFT code (PAW, 480 eV, dipole correction) relaxed up to 6 Å on each side of the interface, and the same atoms of each slab alone, for up to three pairs of endings. The values are those of the pair with the highest work of separation less the cost of its two cuts, which is the potential's less what the bare slabs gain in DFT. Band edges are those of the unstrained bulk crystals in HSE06, plus any spin–orbit shift from r²SCAN in VASP, lined up by the atoms' potentials in each slab's middle, and followed to the interface along any field there.", "check_against_measurements": {"summary": "The valence offsets were compared with published measurements on 103 pairs, whatever face was measured, and the conduction offsets on 40, many of them derived from measured gaps. They were 0.91 and 0.93 eV off (root mean square). Half of the valence offsets were within 0.38 eV, but 19 missed by over 1 eV, and the worst by 3.9 eV. Sorted afterwards, those with a face that is said to be made neutral by a partly filled plane, or with a warning of a field, did no better than predicting no change, and those with a gap of over 6 eV were about 1.2 eV off. The work and the dipole are unchecked. About a fifth of the library was added after this comparison: most of its magnets, ordered alloys and semimetals, every crystal of over 24 atoms, and those with Pr, Nd or a noble gas.", "properties": {"valence offset": {"bar": "missed, with a mean error in a change of 0.92 eV, against a bar of 0.35 and 1.76 for predicting no change", "least_change_taken_as_resolved": "0.95 eV"}, "conduction offset": {"bar": "missed, with a mean error in a change of 0.70 eV, against a bar of 0.35 and 1.42 for predicting no change", "least_change_taken_as_resolved": "0.95 eV"}}}, "known_limit": "Our DFT code often warns that a k-mesh, which is shifted off Γ, lacks the crystal's symmetry. For 107 bulk crystals with that warning, the HSE06 gaps were within 0.1 eV of VASP's. Its effect on the slabs is untested.", "warnings": ["The 4f electrons of Pr are held in the core, as for a trivalent atom, by pslibrary's PAW files with an added f projector that was set by agreement with VASP.", "In real Pr₂O₂Te, 4f levels can lie inside this gap, which may then be narrower, and neither code has them.", "Nothing tests whether the two crystals would react, or whether this interface could be grown. Other faces, endings or oxygen contents can give very different values."], "substrate": {"formula": "Pr2O2Te", "space_group": "I4/mmm", "lattice_lengths_A": [4.078, 4.078, 12.969], "face": "(101)", "cells_in_the_ending": 1, "outer_planes_before_relaxing": "Pr, O at 0.4 Å, Te at 1.3 Å, O at 2.3 Å", "hse06_gap_eV": 2.25, "r2scan_rvv10_gap_without_spin_orbit_coupling_eV": 2.06, "spin_orbit_coupling_included": true, "bare_ionisation_energy_eV": 3.15, "bare_electron_affinity_eV": 0.9}, "film": {"formula": "HfO2", "space_group": "Fm-3m", "lattice_lengths_A": [5.038, 5.038, 5.038], "face": "(111)", "cells_in_the_ending": 1, "outer_planes_before_relaxing": "O, Hf at 0.7 Å, O at 1.5 Å, O at 2.9 Å", "note": "The lattice lengths are the unstrained crystal's, and the bare levels the strained film's.", "hse06_gap_eV": 5.43, "r2scan_rvv10_gap_without_spin_orbit_coupling_eV": 4.29, "spin_orbit_coupling_included": true, "bare_ionisation_energy_eV": 8.04, "bare_electron_affinity_eV": 2.61}, "fit": "8 cells of HfO₂(111) on 3 of Pr₂O₂Te(101), with [21-3] along [1-3-1], in 83.2 Å² and 243 atoms; the film is strained by −0.9% and −4.6% in the plane and +3.5% along its normal", "values": {"valence_offset_eV": -4.71, "conduction_offset_eV": -1.53, "work_of_separation_J_per_m2": 0.46, "shortest_distance_across_A": 2.67, "interface_dipole_eV": 0.18, "alignment": "staggered (type II), with the lower conduction edge in HfO₂ and the higher valence edge in Pr₂O₂Te"}, "standard_errors": {}, "definitions": {"valence_offset_eV": "The film's valence edge less the substrate's.", "conduction_offset_eV": "The film's conduction edge less the substrate's.", "work_of_separation_J_per_m2": "The energy to part the interface into two relaxed slabs, with the film still strained.", "shortest_distance_across_A": "The shortest distance between an atom of the substrate and one of the film.", "interface_dipole_eV": "How far joining raises the film's levels against the substrate's, from where a common vacuum level puts them."}, "search": ["the learned potential PET-MAD, with D3's dispersion, relaxed 32 placings, and has a work of separation of 0.83 J/m² for this one", "Pr₂O₂Te ends, before relaxing and in one cell of its face, in Pr, O at 0.4 Å, Te at 1.3 Å, O at 2.3 Å", "HfO₂ ends, before relaxing and in one cell of its face, in O, Hf at 0.7 Å, O at 1.5 Å, O at 2.9 Å", "the potential has no spin, and was given La in place of Pr"], "other_endings": [], "bonding": "shortest distance across 2.67 Å (O–Pr, the film's atom first); contacts within 1.17 times their covalent radii and 0.7 Å of both atoms' shortest: O–Pr 3.6 per nm² at 2.67–2.80 Å", "structure": {"cell_A": [[-6.118, -6.798, 0.0], [6.118, -6.798, 0.0], [0.0, 0.0, 53.76]], "symbols": "Pr O Te O Pr Pr O Te O Pr Pr O Te O Pr Pr O Te O Pr Pr O Te O Pr Pr O Te O Pr Pr O Te O Pr Pr O Te O Pr Pr O Te O Pr Pr O Te O Pr Pr O Te O Pr Pr O Te O Pr Pr O Te O Pr Pr O Te O Pr Pr O Te O Pr O Hf O O Hf O O Hf O O Hf O O Hf O O Hf O O Hf O O Hf O O Hf O O Hf O O Hf O O Hf O O Hf O O Hf O O Hf O O Hf O O Hf O O Hf O O Hf O O Hf O O Hf O O Hf O O Hf O O Hf O O Hf O O Hf O O Hf O O Hf O O Hf O O Hf O O Hf O O Hf O O Hf O O Hf O O Hf O O Hf O O Hf O O Hf O O Hf O O Hf O O Hf O O Hf O O Hf O O Hf O O Hf O O Hf O O Hf O O Hf O O Hf O O Hf O O Hf O O Hf O O Hf O O Hf O O Hf O O Hf O", "substrate_atoms": 75, "positions_from_the_learned_potential_A": [[-2.04, -6.39, 6.69], [-0.0, -5.38, 6.83], [4.08, -8.83, 7.76], [-2.04, -5.68, 8.8], [0.0, -4.5, 9.06], [-0.0, -0.62, 10.44], [0.0, -6.23, 10.74], [-2.04, -3.13, 11.74], [-0.0, -0.03, 12.71], [0.0, -5.71, 13.07], [-0.0, -1.77, 14.3], [4.08, -7.44, 14.66], [-2.04, -4.35, 15.63], [-0.0, -1.26, 16.6], [4.08, -6.93, 16.96], [-0.0, -3.0, 18.19], [4.08, -8.67, 18.55], [-2.04, -5.57, 19.52], [-0.0, -2.49, 20.5], [4.08, -8.12, 20.87], [-0.01, -4.17, 22.3], [-2.05, -3.0, 22.49], [-2.07, -6.71, 23.42], [-0.02, -3.32, 24.45], [-2.05, -2.31, 24.73], [2.04, -6.39, 6.69], [4.08, -5.38, 6.83], [-4.08, -8.83, 7.76], [2.04, -5.68, 8.8], [-2.04, -11.3, 9.06], [-2.04, -7.42, 10.44], [4.08, -6.23, 10.74], [2.04, -3.13, 11.74], [-2.04, -6.83, 12.71], [4.08, -5.71, 13.07], [-2.04, -8.57, 14.3], [-4.08, -7.44, 14.66], [2.04, -4.35, 15.63], [-2.04, -8.06, 16.6], [-4.08, -6.93, 16.96], [-2.04, -9.79, 18.19], [-4.08, -8.67, 18.55], [2.04, -5.57, 19.52], [-2.04, -9.28, 20.49], [-4.08, -8.13, 20.87], [-2.03, -10.98, 22.26], [2.04, -3.03, 22.49], [2.03, -6.69, 23.45], [-2.0, -10.13, 24.38], [2.05, -2.39, 24.74], [-0.0, -13.19, 6.69], [-4.08, -5.38, 6.83], [0.0, -8.83, 7.76], [0.0, -12.47, 8.8], [2.04, -11.3, 9.06], [2.04, -7.42, 10.44], [-4.08, -6.23, 10.74], [-0.0, -9.93, 11.74], [2.04, -6.83, 12.71], [-4.08, -5.71, 13.07], [2.04, -8.57, 14.3], [-0.0, -7.44, 14.66], [-0.0, -11.15, 15.63], [2.04, -8.06, 16.6], [0.0, -6.93, 16.96], [2.04, -9.79, 18.19], [-0.0, -8.67, 18.55], [-0.0, -12.37, 19.52], [2.05, -9.27, 20.49], [-0.0, -8.11, 20.85], [2.04, -10.96, 22.27], [0.01, -9.81, 22.42], [0.02, -13.51, 23.44], [2.03, -10.1, 24.42], [-0.0, -9.06, 24.65], [-1.71, -11.65, 47.07], [5.37, -6.55, 46.21], [0.32, -11.65, 45.44], [5.36, -6.55, 44.02], [0.27, -11.65, 43.24], [4.35, -4.85, 42.46], [0.22, -11.65, 41.0], [4.31, -4.85, 40.22], [5.34, -6.55, 39.44], [4.29, -4.85, 37.98], [5.33, -6.55, 37.21], [0.24, -11.65, 36.43], [5.31, -6.55, 34.97], [0.23, -11.65, 34.2], [4.32, -4.85, 33.42], [0.18, -11.65, 31.97], [4.28, -4.85, 31.2], [5.3, -6.49, 30.35], [4.18, -4.75, 28.86], [5.28, -6.5, 28.19], [0.15, -11.65, 27.3], [1.34, -3.15, 47.07], [2.31, -4.85, 46.21], [-2.74, -9.95, 45.44], [2.3, -4.85, 44.02], [-2.79, -9.95, 43.24], [1.29, -3.15, 42.46], [-2.84, -9.95, 41.0], [1.25, -3.15, 40.22], [2.28, -4.85, 39.44], [1.23, -3.15, 37.98], [2.27, -4.85, 37.21], [-2.82, -9.95, 36.43], [2.25, -4.85, 34.97], [-2.83, -9.95, 34.2], [1.26, -3.15, 33.42], [-2.86, -9.96, 31.88], [1.21, -3.17, 31.2], [2.22, -4.92, 30.34], [1.17, -3.16, 29.02], [2.17, -4.86, 28.17], [-3.28, -9.92, 27.13], [1.34, -9.95, 47.07], [-3.81, -4.85, 46.21], [-2.74, -3.16, 45.44], [-3.82, -4.85, 44.02], [-2.79, -3.15, 43.24], [1.29, -9.95, 42.46], [3.27, -9.95, 41.0], [1.25, -9.95, 40.22], [-3.83, -4.85, 39.44], [1.23, -9.95, 37.98], [-3.85, -4.85, 37.21], [-2.82, -3.15, 36.43], [-3.86, -4.85, 34.97], [-2.83, -3.15, 34.2], [1.26, -9.95, 33.42], [3.27, -9.96, 31.95], [1.23, -9.95, 31.29], [-3.94, -4.8, 30.35], [1.23, -9.86, 28.74], [-3.91, -4.89, 28.19], [-2.73, -3.05, 27.2], [-1.71, -8.25, 47.07], [-0.75, -9.95, 46.21], [0.32, -8.25, 45.44], [-0.76, -9.95, 44.02], [0.27, -8.25, 43.24], [-1.77, -8.25, 42.46], [0.22, -8.25, 41.0], [-1.81, -8.25, 40.22], [-0.78, -9.95, 39.44], [-1.82, -8.25, 37.98], [-0.79, -9.95, 37.21], [0.24, -8.25, 36.43], [-0.8, -9.95, 34.97], [0.23, -8.25, 34.2], [-1.8, -8.25, 33.42], [0.17, -8.24, 31.94], [-1.84, -8.25, 31.18], [-0.71, -9.97, 30.36], [-1.93, -8.35, 28.96], [-0.74, -9.94, 28.23], [-0.2, -8.28, 27.07], [-4.77, -6.55, 47.07], [-3.81, -8.25, 46.21], [-2.74, -6.55, 45.44], [-3.82, -8.25, 44.02], [-2.79, -6.55, 43.24], [-4.83, -6.55, 42.46], [-2.84, -6.55, 41.0], [-4.87, -6.55, 40.22], [-3.83, -8.25, 39.44], [-4.88, -6.55, 37.98], [-3.85, -8.25, 37.21], [-2.82, -6.55, 36.43], [-3.86, -8.25, 34.97], [-2.83, -6.55, 34.2], [-4.85, -6.55, 33.42], [-2.86, -6.54, 31.9], [-4.91, -6.53, 31.21], [-3.9, -8.23, 30.41], [-4.94, -6.53, 28.93], [-3.92, -8.26, 28.28], [-2.93, -6.58, 27.33], [1.34, -6.55, 47.07], [2.31, -8.25, 46.21], [3.38, -6.55, 45.44], [2.3, -8.25, 44.02], [3.33, -6.55, 43.24], [1.29, -6.55, 42.46], [3.27, -6.55, 41.0], [1.25, -6.55, 40.22], [2.28, -8.25, 39.44], [1.23, -6.55, 37.98], [2.27, -8.25, 37.21], [3.3, -6.55, 36.43], [2.25, -8.25, 34.97], [3.29, -6.55, 34.2], [1.26, -6.55, 33.42], [3.26, -6.55, 31.93], [1.22, -6.56, 31.21], [2.25, -8.27, 30.41], [1.16, -6.68, 28.8], [2.42, -8.23, 28.28], [3.3, -6.58, 27.3], [-1.71, -4.85, 47.07], [-0.75, -6.55, 46.21], [0.32, -4.85, 45.44], [-0.76, -6.55, 44.02], [0.27, -4.85, 43.24], [-1.77, -4.85, 42.46], [0.22, -4.85, 41.0], [-1.81, -4.85, 40.22], [-0.78, -6.55, 39.44], [-1.82, -4.85, 37.98], [-0.79, -6.55, 37.21], [0.24, -4.85, 36.43], [-0.8, -6.55, 34.97], [0.23, -4.85, 34.2], [-1.8, -4.85, 33.42], [0.18, -4.87, 31.93], [-1.84, -4.86, 31.19], [-0.8, -6.56, 30.32], [-1.94, -4.84, 28.93], [-0.89, -6.58, 28.16], [0.12, -4.86, 27.36], [4.4, -8.25, 47.07], [-0.75, -3.16, 46.21], [0.32, -1.46, 45.44], [-0.76, -3.15, 44.02], [0.27, -1.46, 43.24], [4.35, -8.25, 42.46], [0.22, -1.45, 41.0], [4.31, -8.25, 40.22], [-0.78, -3.15, 39.44], [4.29, -8.25, 37.98], [-0.79, -3.15, 37.21], [0.24, -1.45, 36.43], [-0.8, -3.15, 34.97], [0.23, -1.45, 34.2], [4.32, -8.25, 33.42], [0.18, -1.44, 31.92], [4.29, -8.25, 31.24], [-0.82, -3.17, 30.4], [4.29, -8.24, 29.02], [-0.8, -3.18, 28.25], [0.11, -1.46, 27.29]], "relaxed_positions_A": [[-2.04, -6.39, 6.69], [0.0, -5.38, 6.83], [4.08, -8.83, 7.76], [-2.04, -5.68, 8.8], [0.0, -4.5, 9.06], [-0.0, -0.62, 10.44], [0.0, -6.23, 10.74], [-2.04, -3.13, 11.74], [0.0, -0.03, 12.71], [0.0, -5.71, 13.07], [0.0, -1.77, 14.3], [4.08, -7.44, 14.66], [-2.04, -4.35, 15.63], [0.0, -1.26, 16.6], [4.08, -6.93, 16.96], [0.0, -3.0, 18.19], [4.08, -8.67, 18.55], [-2.04, -5.57, 19.52], [-0.0, -2.49, 20.52], [4.08, -8.11, 20.82], [-0.02, -4.18, 22.25], [-2.05, -3.03, 22.45], [-2.07, -6.68, 23.43], [-0.03, -3.34, 24.51], [-2.07, -2.28, 24.56], [2.04, -6.39, 6.69], [4.08, -5.38, 6.83], [-4.08, -8.83, 7.76], [2.04, -5.68, 8.8], [-2.04, -11.3, 9.06], [-2.04, -7.42, 10.44], [4.08, -6.23, 10.74], [2.04, -3.13, 11.74], [-2.04, -6.83, 12.71], [4.08, -5.71, 13.07], [-2.04, -8.57, 14.3], [-4.08, -7.44, 14.66], [2.04, -4.35, 15.63], [-2.04, -8.06, 16.6], [-4.08, -6.93, 16.96], [-2.04, -9.79, 18.19], [-4.08, -8.67, 18.55], [2.04, -5.57, 19.52], [-2.05, -9.28, 20.51], [-4.08, -8.12, 20.82], [-2.03, -10.98, 22.22], [2.03, -3.04, 22.46], [2.03, -6.67, 23.45], [-1.99, -10.12, 24.42], [2.05, -2.32, 24.58], [0.0, -13.19, 6.69], [-4.08, -5.38, 6.83], [0.0, -8.83, 7.76], [0.0, -12.47, 8.8], [2.04, -11.3, 9.06], [2.04, -7.42, 10.44], [-4.08, -6.23, 10.74], [0.0, -9.93, 11.74], [2.04, -6.83, 12.71], [-4.08, -5.71, 13.07], [2.04, -8.57, 14.3], [0.0, -7.44, 14.66], [0.0, -11.15, 15.63], [2.04, -8.06, 16.6], [0.0, -6.93, 16.96], [2.04, -9.79, 18.19], [0.0, -8.67, 18.55], [0.0, -12.37, 19.52], [2.05, -9.28, 20.5], [-0.0, -8.1, 20.8], [2.02, -10.98, 22.22], [0.0, -9.83, 22.38], [-0.0, -13.47, 23.57], [2.0, -10.13, 24.45], [0.0, -9.01, 24.49], [-1.7, -11.64, 46.93], [5.38, -6.54, 46.07], [0.33, -11.64, 45.3], [5.37, -6.54, 43.88], [0.28, -11.64, 43.1], [4.36, -4.84, 42.32], [0.23, -11.64, 40.85], [4.32, -4.84, 40.08], [5.35, -6.54, 39.3], [4.3, -4.84, 37.84], [5.34, -6.54, 37.07], [0.25, -11.64, 36.29], [5.32, -6.54, 34.83], [0.24, -11.64, 34.06], [4.33, -4.84, 33.28], [0.19, -11.64, 31.83], [4.27, -4.84, 31.01], [5.3, -6.51, 30.22], [4.2, -4.76, 28.77], [5.29, -6.5, 27.96], [0.17, -11.61, 27.2], [1.35, -3.14, 46.93], [2.32, -4.84, 46.07], [-2.73, -9.94, 45.3], [2.31, -4.84, 43.88], [-2.78, -9.94, 43.1], [1.3, -3.14, 42.32], [-2.83, -9.94, 40.85], [1.26, -3.14, 40.08], [2.29, -4.84, 39.3], [1.24, -3.14, 37.84], [2.28, -4.84, 37.07], [-2.81, -9.94, 36.29], [2.26, -4.84, 34.83], [-2.82, -9.94, 34.06], [1.27, -3.14, 33.28], [-2.86, -9.94, 31.78], [1.21, -3.15, 31.04], [2.24, -4.88, 30.22], [1.16, -3.14, 28.9], [2.2, -4.84, 28.0], [-3.18, -9.89, 27.1], [1.35, -9.94, 46.93], [-3.8, -4.84, 46.07], [-2.73, -3.14, 45.3], [-3.81, -4.84, 43.88], [-2.78, -3.14, 43.1], [1.3, -9.94, 42.32], [3.28, -9.94, 40.85], [1.26, -9.94, 40.08], [-3.82, -4.84, 39.3], [1.24, -9.94, 37.84], [-3.84, -4.84, 37.07], [-2.81, -3.14, 36.29], [-3.85, -4.84, 34.83], [-2.82, -3.14, 34.06], [1.27, -9.94, 33.28], [3.26, -9.94, 31.83], [1.23, -9.94, 31.07], [-3.89, -4.81, 30.23], [1.21, -9.88, 28.75], [-3.89, -4.85, 27.97], [-2.8, -3.09, 27.14], [-1.7, -8.24, 46.93], [-0.74, -9.94, 46.07], [0.33, -8.24, 45.3], [-0.75, -9.94, 43.88], [0.28, -8.24, 43.1], [-1.76, -8.24, 42.32], [0.23, -8.24, 40.85], [-1.8, -8.24, 40.08], [-0.77, -9.94, 39.3], [-1.81, -8.24, 37.84], [-0.78, -9.94, 37.07], [0.25, -8.24, 36.29], [-0.79, -9.94, 34.83], [0.24, -8.24, 34.06], [-1.79, -8.24, 33.28], [0.19, -8.23, 31.81], [-1.83, -8.23, 31.03], [-0.75, -9.95, 30.25], [-1.9, -8.31, 28.84], [-0.76, -9.94, 28.08], [-0.01, -8.27, 27.06], [-4.76, -6.54, 46.93], [-3.8, -8.24, 46.07], [-2.73, -6.54, 45.3], [-3.81, -8.24, 43.88], [-2.78, -6.54, 43.1], [-4.82, -6.54, 42.32], [-2.83, -6.54, 40.85], [-4.86, -6.54, 40.08], [-3.82, -8.24, 39.3], [-4.87, -6.54, 37.84], [-3.84, -8.24, 37.07], [-2.81, -6.54, 36.29], [-3.85, -8.24, 34.83], [-2.82, -6.54, 34.06], [-4.84, -6.54, 33.28], [-2.86, -6.53, 31.8], [-4.91, -6.51, 31.02], [-3.88, -8.21, 30.28], [-4.95, -6.5, 28.82], [-3.91, -8.24, 28.14], [-2.92, -6.57, 27.23], [1.35, -6.54, 46.93], [2.32, -8.24, 46.07], [3.39, -6.54, 45.3], [2.31, -8.24, 43.88], [3.34, -6.54, 43.1], [1.3, -6.54, 42.32], [3.28, -6.54, 40.85], [1.26, -6.54, 40.08], [2.29, -8.24, 39.3], [1.24, -6.54, 37.84], [2.28, -8.24, 37.07], [3.31, -6.54, 36.29], [2.26, -8.24, 34.83], [3.3, -6.54, 34.06], [1.27, -6.54, 33.28], [3.26, -6.53, 31.81], [1.21, -6.54, 31.01], [2.27, -8.25, 30.27], [1.16, -6.63, 28.78], [2.34, -8.22, 28.1], [3.26, -6.55, 27.21], [-1.7, -4.84, 46.93], [-0.74, -6.54, 46.07], [0.33, -4.84, 45.3], [-0.75, -6.54, 43.88], [0.28, -4.84, 43.1], [-1.76, -4.84, 42.32], [0.23, -4.84, 40.85], [-1.8, -4.84, 40.08], [-0.77, -6.54, 39.3], [-1.81, -4.84, 37.84], [-0.78, -6.54, 37.07], [0.25, -4.84, 36.29], [-0.79, -6.54, 34.83], [0.24, -4.84, 34.06], [-1.79, -4.84, 33.28], [0.19, -4.85, 31.8], [-1.85, -4.84, 31.02], [-0.82, -6.54, 30.21], [-1.92, -4.83, 28.81], [-0.86, -6.56, 27.99], [0.15, -4.86, 27.28], [4.41, -8.24, 46.93], [-0.74, -3.14, 46.07], [0.33, -1.44, 45.3], [-0.75, -3.14, 43.88], [0.28, -1.44, 43.1], [4.36, -8.24, 42.32], [0.23, -1.44, 40.85], [4.32, -8.24, 40.08], [-0.77, -3.14, 39.3], [4.3, -8.24, 37.84], [-0.78, -3.14, 37.07], [0.25, -1.44, 36.29], [-0.79, -3.14, 34.83], [0.24, -1.44, 34.06], [4.33, -8.24, 33.28], [0.19, -1.43, 31.8], [4.29, -8.23, 31.05], [-0.83, -3.15, 30.26], [4.25, -8.23, 28.85], [-0.8, -3.16, 28.08], [0.15, -1.45, 27.22]], "largest_force_eV_per_A": 0.078}, "run_times": ["structure search with the learned potential PET-MAD and D3 (243 atoms): 479 s on 16 vCPUs (AMD EPYC).", "r²SCAN+rVV10 potentials and edges of a bulk crystal in our DFT code, 2 runs (3 to 5 atoms): 6 to 7 s each on 16 vCPUs (AMD EPYC, Intel Xeon).", "HSE06 band edges of a bulk crystal in our DFT code (5 atoms): 37 s on 16 vCPUs (Intel Xeon).", "HSE06 band edges of a bulk crystal in our DFT code (3 atoms): 8 s on 16 vCPUs (Intel Xeon).", "r²SCAN+rVV10 relaxation of a slab in our DFT code, 3 runs (75 to 243 atoms): 52 to 2,025 s each on 16 vCPUs (AMD EPYC, Intel Xeon).", "r²SCAN+rVV10 single point of a slab in our DFT code (243 atoms): 1,125 s on 60 vCPUs (AMD EPYC).", "r²SCAN+rVV10 single point of a slab in our DFT code, 2 runs (75 to 168 atoms): 116 to 323 s each on 16 vCPUs (AMD EPYC, Intel Xeon)."]}